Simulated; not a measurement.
{"material": "P4/mmm CoPt(101) on R-3 CrBr₃(0001)", "family": "metals on semiconductors and insulators", "design": {"substrate": "CrBr3", "film": "CoPt", "fit": 1}, "method": "One abrupt interface between two stoichiometric slabs in vacuum, at 0 K, with the film strained to the substrate. Indices are on the axes of each space group's standard setting. Each crystal was relaxed beforehand in r²SCAN+rVV10 in VASP. The learned potential PET-MAD ranked its faces and endings, and with D3 chose the arrangement, and but for magnetic metals and some other magnets set the film's thinning and inner displacements and each slab's far face, which DFT holds as they are. r²SCAN+rVV10 in our DFT code (PAW, 480 eV, dipole correction) relaxed up to 6 Å on each side of the interface, and the same atoms of each slab alone, for up to three pairs of endings. The values are those of the pair with the highest work of separation less the cost of its two cuts, which is the potential's less what the bare slabs gain in DFT. Band edges are those of the unstrained bulk crystals in HSE06, plus any spin–orbit shift from r²SCAN in VASP, lined up by the atoms' potentials in each slab's middle, and followed to the interface along any field there.", "check_against_measurements": {"summary": "The barriers were compared with published measurements on 249 pairs, whatever face was measured and with a pair's two barriers related by its measured gap, and were 0.45 eV off for electrons and 0.53 for holes (root mean square), with the largest misses on wide gaps. Their differences between two substrates under one metal beat predicting none, though for electrons only narrowly without the gaps of over 5 eV, but those between two metals on one substrate didn't: they were 0.44 eV off against 0.38, though 70% of those measured at 0.2 eV or more had the right sign. The works were compared with those of 62 pairs, mostly from liquid drops on ceramics or glass and then raised by 28% (the median by which the solid metals' calculated surface energies exceed their liquids' measured surface tensions), and were 0.76 J/m² too high on average, most of all on nitrides, SiC and diamond, and their differences were worse than predicting none (1.04 against 0.54 J/m²). The dipole is unchecked. Where two metals' barriers were calculated to differ by 0.65 eV or more, the measured difference was typically a third of that, so a ranking of metals is the calculation's, and may not hold in real contacts. The 25 electron barriers that were calculated at 0.6 eV or less, with 1.5 eV or more for holes, were 0.5 eV too low on average. About a fifth of the library was added after this comparison: most of its magnets, ordered alloys and semimetals, every crystal of over 24 atoms, and those with Pr, Nd or a noble gas. Eleven electron barriers with those metals, seven of them Cr's, were then 0.77 eV off, or 0.43 without Cr on BN, which was 2.2 eV too low. Three more were stopped unfinished.", "properties": {"electron barrier": {"bar": "missed, with an error in a change of substrate of 0.63 eV, against a bar of 0.40 and 1.31 for predicting no change", "least_change_taken_as_resolved": "0.65 eV"}, "hole barrier": {"bar": "missed, with an error in a change of substrate of 0.80 eV, against a bar of 0.40 and 1.71 for predicting no change", "least_change_taken_as_resolved": "0.8 eV"}}, "failed": {"a barrier's change between two metals on one substrate": "an error of 0.44 eV, against a bar of 0.40 and 0.38 for predicting no change", "work of separation": "an error in a change of 1.04 J/m², against a bar of 0.45 and 0.54 for predicting no change"}}, "known_limit": "Against measurements of liquid metals on crystals with a gap, this method's works of separation did worse than predicting no change. They are those of ideal, clean faces, and can be many times the measured ones, above all on diamond, SiC and nitrides. Our DFT code often warns that a k-mesh, which is shifted off Γ, lacks the crystal's symmetry. For 107 bulk crystals with that warning, the HSE06 gaps were within 0.1 eV of VASP's. Its effect on the slabs is untested.", "warnings": ["HSE06 can miss a magnet's gap by over 1 eV. It makes those of iron(III)'s and chromium(III)'s oxides too wide, and those of manganese(II)'s compounds too narrow.", "Only one relative direction of the two magnets' spins was tried, with their net moments parallel.", "Nothing tests how far the two crystals would react in time, or whether this interface could be grown. Other faces, endings or oxygen contents can give very different values."], "substrate": {"formula": "CrBr3", "space_group": "R-3", "lattice_lengths_A": [6.324, 6.324, 18.365], "face": "(0001)", "cells_in_the_ending": 1, "outer_planes_before_relaxing": "Br₃, Cr₂ at 1.4 Å, Br₃ at 2.9 Å", "on_the_relaxed_bare_face": "each element's outermost atom lies at a depth of 0.0 Å for Br and 1.4 Å for Cr", "hse06_gap_eV": 3.0, "r2scan_rvv10_gap_without_spin_orbit_coupling_eV": 2.02, "spin_orbit_coupling_included": true, "bare_ionisation_energy_eV": 7.45, "bare_electron_affinity_eV": 4.45}, "film": {"formula": "CoPt", "space_group": "P4/mmm", "lattice_lengths_A": [2.672, 2.672, 3.711], "face": "(101)", "cells_in_the_ending": 1, "outer_planes_before_relaxing": "CoPt, CoPt at 2.2 Å", "on_the_relaxed_bare_face": "each element's outermost atom lies at a depth of 0.0 Å for Pt and 0.1 Å for Co", "note": "The lattice lengths are the unstrained crystal's, and the bare levels the strained film's.", "bare_work_function_eV": 5.03}, "fit": "8 cells of CoPt(101) on 3 of CrBr₃(0001), with [1-1-1] along [10-10], in 103.9 Å² and 168 atoms; the film is strained by +3.7% and +2.5% in the plane and −3.4% along its normal", "values": {"electron_barrier_eV": 0.67, "hole_barrier_eV": 2.33, "work_of_separation_J_per_m2": 0.62, "shortest_distance_across_A": 2.71, "interface_dipole_eV": -0.09}, "standard_errors": {}, "definitions": {"electron_barrier_eV": "The substrate's conduction edge less the Fermi level.", "hole_barrier_eV": "The Fermi level less the substrate's valence edge.", "work_of_separation_J_per_m2": "The energy to part the interface into two relaxed slabs, with the film still strained.", "shortest_distance_across_A": "The shortest distance between an atom of the substrate and one of the film.", "interface_dipole_eV": "How far joining raises the film's levels against the substrate's, from where a common vacuum level puts them."}, "search": ["the learned potential PET-MAD, with D3's dispersion, relaxed 32 placings, and has a work of separation of 0.55 J/m² for this one", "CrBr₃ ends, before relaxing and in one cell of its face, in Br₃, Cr₂ at 1.4 Å, Br₃ at 2.9 Å", "CoPt ends, before relaxing and in one cell of its face, in CoPt, CoPt at 2.2 Å", "CoPt's (101) is (111) on the fcc-like axes that are often used for it", "the potential has no spin, and was given Al in place of Cr and Ni in place of Co", "in the search, magnetic CrBr₃ kept its bulk's structure throughout", "in the search, ferromagnetic CoPt kept its bulk's structure throughout"], "other_endings": [], "bonding": "shortest distance across 2.71 Å (Pt–Br, the film's atom first); contacts within 1.17 times their covalent radii and 0.7 Å of both atoms' shortest: Pt–Br 1.9 per nm² at 2.71–2.73 Å, Co–Br 2.9 per nm² at 2.75–2.87 Å", "magnetism": ["bulk CrBr₃ is ferromagnetic, with 3.0 µB on Cr and 3.0 µB for each formula unit, which came lowest from 8 collinear starts in VASP's r²SCAN before it was relaxed, though another nearly ties with it; longer and non-collinear orders weren't tried, and the real crystal's may differ", "in our DFT code's spheres, which differ from VASP's, its magnetic atoms nearest the interface have 3.0 to 3.1 µB on Cr, against 2.8 µB on Cr at the bare face; inside the slab they have 2.8 µB on Cr", "CrBr₃'s spin–orbit shifts are for one arbitrary direction of its spins", "with spins started as in the bulk, the joined cell has 175.5 µB, and its parts 174.7"], "moments_of_the_structures_atoms_bohr_magnetons": [-0.04, -0.04, -0.04, 2.85, 2.84, -0.04, -0.04, -0.04, -0.04, -0.04, -0.04, 2.85, 2.85, -0.04, -0.04, -0.04, -0.03, -0.03, -0.03, 2.96, 3.03, -0.03, -0.03, -0.03, -0.04, -0.04, -0.04, 2.85, 2.84, -0.04, -0.04, -0.04, -0.04, -0.04, -0.04, 2.85, 2.85, -0.04, -0.04, -0.04, -0.03, -0.03, -0.03, 3.08, 3.03, -0.03, -0.03, -0.04, -0.04, -0.04, -0.04, 2.85, 2.84, -0.04, -0.04, -0.04, -0.04, -0.04, -0.04, 2.85, 2.85, -0.04, -0.04, -0.04, -0.03, -0.03, -0.04, 3.09, 3.0, -0.04, -0.03, -0.03, 2.26, 0.34, 2.24, 0.41, 2.23, 0.35, 2.24, 0.35, 2.26, 0.41, 2.22, 0.31, 2.26, 0.34, 2.25, 0.4, 2.23, 0.36, 2.23, 0.36, 2.27, 0.43, 2.24, 0.33, 2.25, 0.36, 2.26, 0.41, 2.24, 0.35, 2.24, 0.35, 2.26, 0.41, 2.22, 0.35, 2.26, 0.34, 2.25, 0.41, 2.23, 0.36, 2.23, 0.36, 2.28, 0.42, 2.25, 0.33, 2.25, 0.36, 2.26, 0.41, 2.23, 0.35, 2.23, 0.35, 2.24, 0.41, 2.22, 0.36, 2.26, 0.34, 2.24, 0.41, 2.23, 0.34, 2.23, 0.35, 2.27, 0.43, 2.25, 0.34, 2.25, 0.36, 2.26, 0.42, 2.24, 0.36, 2.23, 0.35, 2.26, 0.41, 2.22, 0.35, 2.25, 0.36, 2.26, 0.41, 2.24, 0.35, 2.23, 0.35, 2.24, 0.42, 2.22, 0.33], "structure": {"cell_A": [[0.0, 10.954, 0.0], [-9.487, -5.477, 0.0], [0.0, 0.0, 43.2]], "symbols": "Br Br Br Cr Cr Br Br Br Br Br Br Cr Cr Br Br Br Br Br Br Cr Cr Br Br Br Br Br Br Cr Cr Br Br Br Br Br Br Cr Cr Br Br Br Br Br Br Cr Cr Br Br Br Br Br Br Cr Cr Br Br Br Br Br Br Cr Cr Br Br Br Br Br Br Cr Cr Br Br Br Co Pt Co Pt Co Pt Co Pt Co Pt Co Pt Co Pt Co Pt Co Pt Co Pt Co Pt Co Pt Co Pt Co Pt Co Pt Co Pt Co Pt Co Pt Co Pt Co Pt Co Pt Co Pt Co Pt Co Pt Co Pt Co Pt Co Pt Co Pt Co Pt Co Pt Co Pt Co Pt Co Pt Co Pt Co Pt Co Pt Co Pt Co Pt Co Pt Co Pt Co Pt Co Pt Co Pt Co Pt Co Pt Co Pt Co Pt Co Pt", "substrate_atoms": 72, "positions_from_the_learned_potential_A": [[-5.21, 1.92, 7.38], [-2.22, 0.0, 7.38], [-2.05, 3.55, 7.38], [-6.32, 3.65, 8.82], [-3.16, 1.83, 8.82], [-4.28, 3.55, 10.25], [-7.26, 5.47, 10.25], [-7.43, 1.93, 10.25], [-2.05, 0.1, 13.51], [-2.22, 3.66, 13.51], [-5.22, 1.72, 13.51], [-3.16, 1.83, 14.94], [-3.16, 5.48, 14.95], [-1.12, 1.73, 16.38], [-4.1, 3.65, 16.38], [-4.27, 0.1, 16.38], [-8.37, 3.75, 19.63], [-5.39, 1.83, 19.63], [-5.22, 5.37, 19.63], [-6.32, 0.0, 21.06], [-6.32, 3.65, 21.07], [-7.44, 5.38, 22.5], [-7.26, 1.82, 22.5], [-4.27, 3.75, 22.5], [-8.37, -3.55, 7.38], [-5.39, 5.48, 7.38], [-5.22, -1.93, 7.38], [-9.49, -1.83, 8.82], [-6.32, 7.3, 8.82], [-7.44, -1.92, 10.25], [-0.94, 5.47, 10.25], [-1.11, 1.93, 10.25], [-5.21, 5.57, 13.51], [-5.39, -1.82, 13.51], [-8.38, -3.75, 13.51], [-6.32, 7.3, 14.94], [-6.32, -0.0, 14.95], [-4.28, 7.21, 16.38], [-7.26, -1.83, 16.38], [-7.43, 5.58, 16.38], [-2.05, 3.75, 19.63], [-8.55, -3.65, 19.63], [-8.38, -0.1, 19.63], [-9.49, 5.48, 21.06], [-0.0, 3.65, 21.07], [-1.12, 5.38, 22.5], [-0.94, 1.82, 22.5], [-7.43, -1.72, 22.5], [-2.05, 7.4, 7.38], [-8.55, 0.0, 7.38], [-8.38, 3.55, 7.38], [-3.16, 9.13, 8.82], [-0.0, 7.3, 8.82], [-1.12, 9.03, 10.25], [-4.1, -0.0, 10.25], [-4.27, 7.41, 10.25], [-8.37, 0.1, 13.51], [-8.55, 3.66, 13.51], [-2.05, 7.2, 13.51], [-9.49, 1.83, 14.94], [-0.0, 10.95, 14.95], [-7.44, 1.73, 16.38], [-0.94, 9.12, 16.38], [-1.11, 5.58, 16.38], [-5.21, -1.73, 19.63], [-2.22, 7.31, 19.63], [-2.05, -0.1, 19.63], [-3.16, 5.48, 21.06], [-3.16, 9.13, 21.07], [-4.28, -0.1, 22.5], [-4.1, 7.3, 22.5], [-1.11, 9.23, 22.5], [-5.19, -1.83, 35.82], [-5.19, 0.91, 35.82], [-6.0, -0.42, 33.72], [-3.63, -1.79, 33.72], [-6.81, 0.98, 31.63], [-4.44, -0.39, 31.63], [-5.25, -1.73, 29.53], [-5.25, 1.01, 29.53], [-6.06, -0.32, 27.44], [-3.68, -1.69, 27.44], [-4.49, 7.92, 25.34], [-4.49, -0.29, 25.34], [-0.45, 6.39, 35.82], [-0.45, 9.13, 35.82], [-1.26, 7.79, 33.72], [-8.37, 0.95, 33.72], [-2.07, 9.19, 31.63], [-9.18, 2.35, 31.63], [-0.5, 6.49, 29.53], [-0.5, 9.23, 29.53], [-1.31, 7.89, 27.44], [-8.43, 1.04, 27.44], [-9.24, -0.29, 25.34], [-9.24, 2.45, 25.34], [-2.82, -0.46, 35.82], [-2.82, 2.28, 35.82], [-3.63, 0.95, 33.72], [-1.26, -0.42, 33.72], [-4.44, 2.35, 31.63], [-2.07, 0.98, 31.63], [-2.87, -0.36, 29.53], [-2.87, 2.38, 29.53], [-3.68, 1.04, 27.44], [-1.31, -0.32, 27.44], [-2.12, 9.29, 25.34], [-2.12, 1.08, 25.34], [-5.19, 3.65, 35.82], [-5.19, 6.39, 35.82], [-6.0, 5.05, 33.72], [-3.63, 3.68, 33.72], [-6.81, 6.46, 31.63], [-4.44, 5.09, 31.63], [-5.25, 3.75, 29.53], [-5.25, 6.49, 29.53], [-6.06, 5.15, 27.44], [-3.68, 3.78, 27.44], [-4.49, 2.45, 25.34], [-4.49, 5.19, 25.34], [-7.56, 2.28, 35.82], [-7.56, 5.02, 35.82], [-8.37, 3.68, 33.72], [-6.0, 2.31, 33.72], [-9.18, 5.09, 31.63], [-6.81, 3.72, 31.63], [-7.62, 2.38, 29.53], [-7.62, 5.12, 29.53], [-8.43, 3.78, 27.44], [-6.06, 2.41, 27.44], [-6.87, 1.08, 25.34], [-6.87, 3.82, 25.34], [-0.45, 0.91, 35.82], [-0.45, 3.65, 35.82], [-1.26, 2.31, 33.72], [-8.37, -4.53, 33.72], [-2.07, 3.72, 31.63], [-9.18, -3.13, 31.63], [-0.5, 1.01, 29.53], [-0.5, 3.75, 29.53], [-1.31, 2.41, 27.44], [-8.43, -4.43, 27.44], [-9.24, 5.19, 25.34], [-9.24, -3.03, 25.34], [-2.82, 5.02, 35.82], [-2.82, 7.76, 35.82], [-3.63, 6.42, 33.72], [-1.26, 5.05, 33.72], [-4.44, 7.82, 31.63], [-2.07, 6.46, 31.63], [-2.87, 5.12, 29.53], [-2.87, 7.86, 29.53], [-3.68, 6.52, 27.44], [-1.31, 5.15, 27.44], [-2.12, 3.82, 25.34], [-2.12, 6.55, 25.34], [-7.56, -3.2, 35.82], [-7.56, -0.46, 35.82], [-8.37, -1.79, 33.72], [-6.0, -3.16, 33.72], [-9.18, -0.39, 31.63], [-6.81, -1.76, 31.63], [-7.62, -3.1, 29.53], [-7.62, -0.36, 29.53], [-8.43, -1.69, 27.44], [-6.06, -3.06, 27.44], [-6.87, 6.55, 25.34], [-6.87, -1.66, 25.34]], "relaxed_positions_A": [[-5.21, 1.92, 7.38], [-2.22, 0.0, 7.38], [-2.05, 3.55, 7.38], [-6.32, 3.65, 8.82], [-3.16, 1.83, 8.82], [-4.28, 3.55, 10.25], [-7.26, 5.47, 10.25], [-7.43, 1.93, 10.25], [-2.05, 0.1, 13.51], [-2.22, 3.66, 13.51], [-5.22, 1.72, 13.51], [-3.16, 1.83, 14.94], [-3.16, 5.48, 14.95], [-1.12, 1.73, 16.38], [-4.1, 3.65, 16.38], [-4.27, 0.1, 16.38], [-8.39, 3.71, 19.69], [-5.37, 1.84, 19.64], [-5.24, 5.4, 19.66], [-6.32, 0.0, 21.04], [-6.32, 3.64, 21.08], [-7.43, 5.39, 22.59], [-7.28, 1.77, 22.58], [-4.26, 3.73, 22.56], [-8.37, -3.55, 7.38], [-5.39, 5.48, 7.38], [-5.22, -1.93, 7.38], [-9.49, -1.83, 8.82], [-6.32, 7.3, 8.82], [-7.44, -1.92, 10.25], [-0.94, 5.47, 10.25], [-1.11, 1.93, 10.25], [-5.21, 5.57, 13.51], [-5.39, -1.82, 13.51], [-8.38, -3.75, 13.51], [-6.32, 7.3, 14.94], [-6.32, 0.0, 14.95], [-4.28, 7.21, 16.38], [-7.26, -1.83, 16.38], [-7.43, 5.58, 16.38], [-2.06, 3.72, 19.63], [-8.52, -3.65, 19.65], [-8.38, -0.09, 19.64], [-9.49, 5.48, 21.08], [-0.01, 3.65, 21.05], [-1.09, 5.39, 22.55], [-0.96, 1.84, 22.56], [-7.37, -1.75, 22.53], [-2.05, 7.4, 7.38], [-8.55, 0.0, 7.38], [-8.38, 3.55, 7.38], [-3.16, 9.13, 8.82], [0.0, 7.3, 8.82], [-1.12, 9.03, 10.25], [-4.1, -0.0, 10.25], [-4.27, 7.41, 10.25], [-8.37, 0.1, 13.51], [-8.55, 3.66, 13.51], [-2.05, 7.2, 13.51], [-9.49, 1.83, 14.94], [0.0, 10.95, 14.95], [-7.44, 1.73, 16.38], [-0.94, 9.12, 16.38], [-1.11, 5.58, 16.38], [-5.21, -1.73, 19.63], [-2.21, 7.31, 19.67], [-2.06, -0.09, 19.66], [-3.17, 5.47, 21.06], [-3.17, 9.14, 21.08], [-4.26, -0.03, 22.53], [-4.16, 7.35, 22.58], [-1.15, 9.2, 22.64], [-5.21, -1.8, 35.84], [-5.21, 0.94, 35.84], [-6.02, -0.4, 33.75], [-3.65, -1.77, 33.75], [-6.83, 1.0, 31.65], [-4.46, -0.36, 31.65], [-5.25, -1.72, 29.51], [-5.24, 1.04, 29.52], [-6.04, -0.36, 27.34], [-3.68, -1.7, 27.35], [-4.44, 7.87, 25.27], [-4.51, -0.26, 25.22], [-0.47, 6.42, 35.84], [-0.47, 9.15, 35.84], [-1.28, 7.82, 33.75], [-8.4, 0.97, 33.75], [-2.09, 9.22, 31.65], [-9.21, 2.37, 31.65], [-0.5, 6.5, 29.53], [-0.54, 9.24, 29.54], [-1.29, 7.85, 27.41], [-8.43, 1.02, 27.4], [-9.2, -0.33, 25.34], [-9.26, 2.48, 25.31], [-2.84, -0.43, 35.84], [-2.84, 2.31, 35.84], [-3.65, 0.97, 33.75], [-1.28, -0.4, 33.75], [-4.46, 2.37, 31.65], [-2.09, 1.0, 31.65], [-2.9, -0.35, 29.5], [-2.87, 2.4, 29.53], [-3.7, 1.0, 27.37], [-1.31, -0.32, 27.4], [-2.02, 9.3, 25.3], [-2.16, 1.15, 25.31], [-5.21, 3.68, 35.84], [-5.21, 6.42, 35.84], [-6.02, 5.08, 33.75], [-3.65, 3.71, 33.75], [-6.83, 6.48, 31.65], [-4.46, 5.11, 31.65], [-5.26, 3.74, 29.54], [-5.28, 6.51, 29.53], [-6.04, 5.12, 27.42], [-3.7, 3.77, 27.43], [-4.47, 2.43, 25.34], [-4.51, 5.19, 25.3], [-7.59, 2.31, 35.84], [-7.59, 5.05, 35.84], [-8.4, 3.71, 33.75], [-6.02, 2.34, 33.75], [-9.21, 5.11, 31.65], [-6.83, 3.74, 31.65], [-7.64, 2.39, 29.51], [-7.64, 5.12, 29.54], [-8.44, 3.74, 27.42], [-6.07, 2.4, 27.41], [-6.85, 1.07, 25.32], [-6.89, 3.85, 25.33], [-0.47, 0.94, 35.84], [-0.47, 3.68, 35.84], [-1.28, 2.34, 33.75], [-8.4, -4.51, 33.75], [-2.09, 3.74, 31.65], [-9.21, -3.1, 31.65], [-0.52, 1.02, 29.53], [-0.5, 3.78, 29.54], [-1.28, 2.38, 27.43], [-8.42, -4.43, 27.42], [-9.16, 5.15, 25.38], [-9.28, -3.01, 25.3], [-2.84, 5.05, 35.84], [-2.84, 7.78, 35.84], [-3.65, 6.45, 33.75], [-1.28, 5.08, 33.75], [-4.46, 7.85, 31.65], [-2.09, 6.48, 31.65], [-2.89, 5.13, 29.53], [-2.91, 7.88, 29.52], [-3.7, 6.5, 27.38], [-1.33, 5.16, 27.44], [-2.07, 3.79, 25.41], [-2.14, 6.59, 25.32], [-7.59, -3.17, 35.84], [-7.59, -0.43, 35.84], [-8.4, -1.77, 33.75], [-6.02, -3.14, 33.75], [-9.21, -0.36, 31.65], [-6.83, -1.73, 31.65], [-7.62, -3.07, 29.51], [-7.6, -0.34, 29.52], [-8.43, -1.71, 27.37], [-6.05, -3.03, 27.39], [-6.8, 6.5, 25.39], [-6.9, -1.66, 25.22]], "largest_force_eV_per_A": 0.064}, "run_times": ["structure search with the learned potential PET-MAD and D3 (168 atoms): 96 s on 16 vCPUs (AMD EPYC).", "r²SCAN+rVV10 potentials and edges of a bulk crystal in our DFT code (8 atoms): 20 s on 16 vCPUs (Intel Xeon).", "HSE06 band edges of a bulk crystal in our DFT code (8 atoms): 19 s on 16 vCPUs (AMD EPYC).", "r²SCAN+rVV10 relaxation of a slab in our DFT code, 4 runs (72 to 168 atoms): 32 to 4,648 s each on 16 vCPUs (AMD EPYC, Intel Xeon).", "r²SCAN+rVV10 single point of a slab in our DFT code, 2 runs (96 to 168 atoms): 652 to 3,136 s each on 60 vCPUs (Intel Xeon).", "r²SCAN+rVV10 single point of a slab in our DFT code (72 atoms): 71 s on 16 vCPUs (AMD EPYC).", "r²SCAN+rVV10 single point of a slab in our DFT code, with no result as it stopped with an error, 2 runs: 1,852 to 2,767 s each on 16 vCPUs (Intel Xeon)."]}